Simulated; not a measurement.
{"formula": "Fr2LiIr(CN)6", "space_group": "Fm-3m", "property": "elastic stiffness", "method": {"name": "r²SCAN, from the stresses under strains of about 1% with the atoms relaxed, at 0 K", "program": "dft", "known_error": "In our tests of r²SCAN on semiconductors and insulators without moments, the bulk modulus was typically 6% from the measured one (167 crystals), and the shear modulus 4%, mostly too high (57)."}, "notes": ["The constants are the independent ones, in Voigt's notation.", "The first three moduli are a polycrystal's, as Hill's means of Reuss's and Voigt's bounds, and they give the sound speeds and the Debye temperature. The hydrostatic bulk modulus is a single crystal's, in the limit of zero pressure. The minimum conductivity is Cahill's estimate of what vibrations alone would carry in the same solid fully disordered, at high temperature, and isn't the crystal's.", "An elastically stable crystal can still have unstable vibrations.", "The values leave out spin–orbit coupling.", "The remaining notes are on the crystal's structure and ground state.", "Nearly all the compounds of Fr from which the hull is built are copies of like elements' compounds, so a missing competing phase is likelier than usual.", "The gap in r²SCAN is typically 20 to 30% too narrow, by our tests.", "With spin–orbit coupling a gap in r²SCAN is usually too narrow, so it needn't be nearer the real one than the gap without."], "caution": "Some of these results are doubtful; see the notes after them.", "values": {"bulk_modulus_GPa": 27.8, "shear_modulus_GPa": 7.1, "young_modulus_GPa": 19.6, "poisson_ratio": 0.38, "elastically_stable": true, "elastic_constants_GPa": {"C11": 49.9, "C12": 16.7, "C44": 3.7}, "density_g_per_cm3": 4.29, "hydrostatic_bulk_modulus_GPa": 27.8, "bulk_modulus_bounds_GPa": [27.8, 27.8], "shear_modulus_bounds_GPa": [5.3, 8.9], "universal_anisotropy_index": 3.3, "bulk_over_shear_modulus": 3.92, "young_moduli_along_x_y_z_GPa": [41.5, 41.5, 41.5], "linear_compressibilities_along_x_y_z_per_TPa": [12.0, 12.0, 12.0], "longitudinal_sound_speed_km_per_s": 2.95, "transverse_sound_speed_km_per_s": 1.29, "mean_sound_speed_km_per_s": 1.45, "debye_temperature_K": 161, "minimum_lattice_thermal_conductivity_W_per_m_K": 0.43}, "structure": {"cell": {"a": 10.749}, "sites": [["Fr", "8c", 0.25, 0.25, 0.25], ["Li", "4a", 0, 0, 0], ["Ir", "4b", 0.5, 0.5, 0.5], ["C", "24e", 0.3131, 0, 0], ["N", "24e", 0.205, 0, 0]], "relaxed_in": "r²SCAN", "starting_structure": "a guess, made by putting other elements into another crystal's structure, with its cell estimated from like compounds, by learned potentials and a fit to DFT's volumes"}, "ground_state": {"method": "r²SCAN", "program": "dft", "energy_above_hull_meV_per_atom": 0, "magnetic_order": "none"}, "notes_on_the_results": {"notes": ["The crystal is so anisotropic that its polycrystal's shear modulus, and what follows from that, is only a rough guide."]}, "run_times": {"this_property": ["r²SCAN relaxation in a fixed cell for the elastic constants, 2 runs (16 atoms, 4×4×4 k-mesh, 5 steps): 17 to 33 s each on 16 vCPUs.", "r²SCAN relaxation in a fixed cell for the elastic constants (16 atoms, 4×4×4 k-mesh, 2 steps): 29 s on 4 vCPUs (Intel Xeon).", "Together these used 15 vCPU-minutes."]}}